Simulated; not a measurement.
{"formula": "FrRbAs3", "space_group": "Fmmm", "property": "effective masses", "method": {"name": "r²SCAN+rVV10 without spin–orbit coupling or phonons, as the bare bands' conductivity masses, averaged over each edge's carriers at 300 K", "program": "The DFT code and BoltzTraP2 26.3.1", "known_error": "In our tests against HSE06 with spin–orbit coupling, r²SCAN's mean masses were 8% off for the electrons of 12 semiconductors and 13% off for the holes of nine, which were mostly too light."}, "notes": ["A carrier's mass is the harmonic mean over directions.", "The distance to the next band is the least at one k-point, among the states within 0.1 eV of the edge.", "Coordinates of k are in the reciprocal axes of the conventional cell.", "The remaining notes are on the crystal's structure and ground state.", "Nearly all the compounds of Fr from which the hull is built are copies of like elements' compounds, so a missing competing phase is likelier than usual."], "caution": "Some of these results are doubtful; see the notes after them.", "structure": {"cell": {"a": 8.967, "b": 10.33, "c": 16.293}, "sites": [["Fr", "8f", 0.25, 0.25, 0.25], ["Rb", "8h", 0, 0.2402, 0], ["As", "8i", 0, 0, 0.3545], ["As", "16n", 0.2316, 0, 0.4268]], "relaxed_in": "r²SCAN+rVV10", "starting_structure": "a guess, made by putting other elements into another crystal's structure, with its cell estimated from like compounds, by learned potentials and a fit to DFT's volumes"}, "values": {"electron_mass_mₑ": 0.57, "electron_masses_by_direction_mₑ": {"along c": 0.5, "along a": 0.52, "along b": 0.74}, "electron_density_of_states_mass_mₑ": 0.96, "effective_density_of_conduction_states_at_300_K_per_cm3": 2.4e+19, "conduction_bottom_at": "near k = (0.7, 0, 1)", "distance_to_the_next_conduction_band_eV": 0.17, "hole_mass_mₑ": 0.62, "hole_masses_by_direction_mₑ": {"along b": 0.37, "along c": 0.92, "along a": 0.96}, "hole_density_of_states_mass_mₑ": 0.64, "effective_density_of_valence_states_at_300_K_per_cm3": 1.3e+19, "valence_top_at": "zone-boundary point k = (0, 1, 0)", "distance_to_the_next_valence_band_eV": 0.69}, "ground_state": {"method": "r²SCAN+rVV10", "program": "dft", "energy_above_hull_meV_per_atom": 1, "magnetic_order": "none"}, "notes_on_the_results": {"notes": ["HSE06 puts the conduction bottom at zone-boundary point k = (1, 0, 0), so the electrons' masses may differ from these.", "The remaining notes are on the crystal's structure and ground state.", "At its size, the gap in r²SCAN+rVV10 is typically 20 to 40% too narrow, by our tests, and can be under half the real one."]}, "run_times": {"this_property": ["r²SCAN+rVV10 single point with band energies, 6 runs (10 atoms, 75 k-points): from 9 s (bands at 33 k-points) to 1.7 min (bands at 320 k-points) on 16 vCPUs, summing to 4.8 min.", "r²SCAN+rVV10 single point with band energies (10 atoms, 75 k-points, bands at 1 k-point): 49 s on 4 vCPUs (Intel Xeon).", "BoltzTraP2, band interpolation and Boltzmann transport (10 atoms, 5 bands, 695 irreducible k-points): 12 s on 4 vCPUs (AMD EPYC).", "Together these used 81 vCPU-minutes."]}}